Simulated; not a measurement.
{"material": "Fd-3m C(111) on P6₃/mmc BN(0001)", "family": "junctions of semiconductors and insulators", "design": {"substrate": "BN", "film": "C", "fit": 1}, "method": "One abrupt interface between two stoichiometric slabs in vacuum, at 0 K, with the film strained to the substrate. Indices are on the axes of each space group's standard setting. Each crystal was relaxed beforehand in r²SCAN+rVV10 in VASP. The learned potential PET-MAD ranked its faces and endings, and with D3 chose the arrangement, and but for magnetic metals and some other magnets set the film's thinning and inner displacements and each slab's far face, which DFT holds as they are. r²SCAN+rVV10 in our DFT code (PAW, 480 eV, dipole correction) relaxed up to 6 Å on each side of the interface, and the same atoms of each slab alone, for up to three pairs of endings. The values are those of the pair with the highest work of separation less the cost of its two cuts, which is the potential's less what the bare slabs gain in DFT. A bare slab of diamond, Si, Ge or SiC is then run again, as a single point, from parallel spins on its atoms that lack a fourth neighbour. If that lowers it by over 0.02 J/m², the joined cell is run from the same start. A cell that spin lowers by over 0.005 J/m², and leaves with a force of over 0.3 eV/Å, is relaxed again with it, and each cell's lowest state counts. That is done for the first pair of endings, and for any other that trails it by less than the first's bare slabs gain plus 0.15 J/m², and their ranking then counts each joined cell's gain too. Band edges are those of the unstrained bulk crystals in HSE06, plus any spin–orbit shift, lined up by the atoms' potentials in each slab's middle, and followed to the interface along any field there.", "check_against_measurements": {"summary": "The valence offsets were compared with published measurements on 103 pairs, whatever face was measured, and the conduction offsets on 40, many of them derived from measured gaps. They were 0.91 and 0.93 eV off (root mean square). Half of the valence offsets were within 0.38 eV, but 19 missed by over 1 eV, and the worst by 3.9 eV. Sorted afterwards, those with a face that is said to be made neutral by a partly filled plane, or with a warning of a field, did no better than predicting no change, and those with a gap of over 6 eV were about 1.2 eV off. The work and the dipole are unchecked. About a fifth of the library was added after this comparison: most of its magnets, ordered alloys and semimetals, every crystal of over 24 atoms, and those with Pr, Nd or a noble gas.", "properties": {"valence offset": {"bar": "missed, with a mean error in a change of 0.92 eV, against a bar of 0.35 and 1.76 for predicting no change", "least_change_taken_as_resolved": "0.95 eV"}, "conduction offset": {"bar": "missed, with a mean error in a change of 0.70 eV, against a bar of 0.35 and 1.42 for predicting no change", "least_change_taken_as_resolved": "0.95 eV"}}}, "known_limit": "Our DFT code often warns that a k-mesh, which is shifted off Γ, lacks the crystal's symmetry. For 107 bulk crystals with that warning, the HSE06 gaps were within 0.1 eV of VASP's. Its effect on the slabs is untested.", "warnings": ["Nothing tests how far the two crystals would react in time, or whether this interface could be grown. Other faces, endings or oxygen contents can give very different values."], "caution": "Some of these results are doubtful; see the notes after them.", "substrate": {"formula": "BN", "space_group": "P6_3/mmc", "lattice_lengths_A": [2.502, 2.502, 6.471], "face": "(0001)", "cells_in_the_ending": 1, "outer_planes_before_relaxing": "BN, BN at 3.2 Å", "on_the_relaxed_bare_face": "each element's outermost atom lies at a depth of 0.0 Å for B and 0.0 Å for N", "hse06_gap_eV": 5.5, "r2scan_rvv10_gap_without_spin_orbit_coupling_eV": 4.72, "spin_orbit_coupling_included": false, "bare_ionisation_energy_eV": 6.57, "bare_electron_affinity_eV": 1.07}, "film": {"formula": "C", "space_group": "Fd-3m", "lattice_lengths_A": [3.559, 3.559, 3.559], "face": "(111)", "cells_in_the_ending": 1, "outer_planes_before_relaxing": "C, C at 0.5 Å, C at 2.1 Å, C at 2.6 Å", "note": "The lattice lengths are the unstrained crystal's, and the bare levels the strained film's.", "hse06_gap_eV": 5.3, "r2scan_rvv10_gap_without_spin_orbit_coupling_eV": 4.34, "spin_orbit_coupling_included": false, "bare_ionisation_energy_eV": 6.44, "bare_electron_affinity_eV": 1.14}, "fit": "1 cell of C(111) on 1 of BN(0001), with [1-10] along [11-20], in 5.4 Å² and 27 atoms; the film is strained by −0.6% and −0.6% in the plane and +0.2% along its normal", "values": {"valence_offset_eV": null, "conduction_offset_eV": null, "work_of_separation_J_per_m2": null, "shortest_distance_across_A": null, "interface_dipole_eV": null, "alignment": null}, "standard_errors": {}, "definitions": {"valence_offset_eV": "The film's valence edge less the substrate's.", "conduction_offset_eV": "The film's conduction edge less the substrate's.", "work_of_separation_J_per_m2": "The energy to part the interface into two relaxed slabs, with the film still strained.", "shortest_distance_across_A": "The shortest distance between an atom of the substrate and one of the film.", "interface_dipole_eV": "How far joining raises the film's levels against the substrate's, from where a common vacuum level puts them."}, "search": ["BN ends, before relaxing and in one cell of its face, in BN, BN at 3.2 Å", "C ends, before relaxing and in one cell of its face, in C, C at 0.5 Å, C at 2.1 Å, C at 2.6 Å", "the far face of C, away from the interface, is capped with hydrogen, which the count of atoms includes"], "other_endings": [], "bonding": null, "structure": {"cell_A": [[2.502, 0.0, 0.0], [-1.251, 2.167, 0.0], [0.0, 0.0, 46.08]], "symbols": "B N B N B N B N B N B N C C C C C C C C C C C C C C H", "substrate_atoms": 12, "positions_from_the_learned_potential_A": [[0.02, 1.44, 6.89], [1.27, 0.72, 6.89], [1.24, 0.71, 10.22], [-0.01, 1.44, 10.22], [0.0, 1.44, 13.58], [1.25, 0.72, 13.58], [1.25, 0.72, 16.82], [0.0, 1.44, 16.82], [-0.01, 1.43, 20.12], [1.24, 0.7, 20.1], [1.17, 0.68, 23.45], [-0.08, 1.4, 23.22], [1.17, 2.12, 38.09], [1.17, 0.68, 37.6], [1.17, 0.68, 36.06], [-0.09, 1.4, 35.55], [-0.09, 1.4, 34.01], [1.17, 2.12, 33.49], [1.17, 2.12, 31.95], [1.17, 0.68, 31.44], [1.17, 0.68, 29.89], [-0.09, 1.4, 29.38], [-0.09, 1.4, 27.83], [1.17, 2.12, 27.34], [1.17, 2.12, 25.74], [1.16, 0.68, 25.32], [1.17, 2.12, 39.19]], "relaxed_positions_A": [[0.02, 1.44, 6.89], [1.27, 0.72, 6.89], [1.24, 0.71, 10.22], [-0.01, 1.44, 10.22], [0.0, 1.44, 13.58], [1.25, 0.72, 13.58], [1.25, 0.72, 16.82], [0.0, 1.44, 16.82], [-0.08, 1.41, 20.11], [1.18, 0.69, 20.11], [1.21, 0.67, 23.26], [-0.04, 1.4, 23.06], [1.18, 2.14, 37.96], [1.18, 0.69, 37.47], [1.18, 0.69, 35.93], [-0.07, 1.41, 35.42], [-0.07, 1.41, 33.88], [1.18, 2.14, 33.36], [1.18, 2.14, 31.82], [1.18, 0.69, 31.3], [1.18, 0.69, 29.76], [-0.07, 1.41, 29.25], [-0.07, 1.42, 27.7], [1.18, 2.15, 27.2], [1.18, 2.14, 25.61], [1.18, 0.69, 25.18], [1.19, 2.14, 39.06]], "largest_force_eV_per_A": 0.155}, "spins_of_the_dangling_bonds": ["from a start with parallel spins, and in our DFT code's spheres, the one atom with a dangling bond on C's joining face keeps 0.36 µB when it's bare, and next to none in the joined cell", "spin on the dangling bonds of its joining face lowers C's bare slab by 1.26 J/m², once it's relaxed again", "starting the dangling bonds with spin lowers the joined cell by next to nothing"], "notes_on_the_results": {"warnings": ["Alone, the slab of C has states deep in its gap, as a face that isn't fully reconstructed does. Its bare levels, the dipole and the work may therefore be far from a real surface's, and so may the line-up where the crystals hardly bond.", "The joined cell has next to no gap in r²SCAN, so the offsets depend on how the states there are filled.", "The dangling bonds' spins were started only in the collinear ways that the method names, on structures that were found without them. r²SCAN often favours magnetism too much, and the real face may have none."], "why_null": "Values of work_of_separation_J_per_m2, valence_offset_eV, conduction_offset_eV, shortest_distance_across_A, interface_dipole_eV, alignment and bonding that aren't known to be sound are left out."}, "run_times": ["structure search with the learned potential PET-MAD and D3 (27 atoms): 93 s on 16 vCPUs (AMD EPYC).", "r²SCAN+rVV10 potentials and edges of a bulk crystal in our DFT code, 2 runs (2 to 4 atoms): 3 to 7 s each on 16 vCPUs (AMD EPYC).", "HSE06 band edges of a bulk crystal in our DFT code, 2 runs (2 to 4 atoms): 4 s each on 16 vCPUs (AMD EPYC).", "r²SCAN+rVV10 relaxation of a slab in our DFT code, 3 runs (12 to 27 atoms): 14 to 63 s each on 16 vCPUs (AMD EPYC).", "r²SCAN+rVV10 single point of a slab in our DFT code, 3 runs (12 to 27 atoms): 8 to 17 s each on 16 vCPUs (AMD EPYC).", "r²SCAN+rVV10 single point of a slab, from further starts of its spins, in our DFT code, 3 runs (15 to 27 atoms): 9 to 24 s each on 16 vCPUs (AMD EPYC).", "r²SCAN+rVV10 relaxation of a slab, from further starts of its spins, in our DFT code (15 atoms): 72 s on 16 vCPUs (AMD EPYC).", "HSE06 band edges of BN, at listed points and over the zone, in our DFT code (4 atoms): 6 s on 16 vCPUs (AMD EPYC).", "HSE06 band edges of C, at listed points and over the zone, in our DFT code (2 atoms): 6 s on 16 vCPUs (AMD EPYC)."]}